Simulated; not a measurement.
{"material": "amorphous Si₅₁Ta₂₈Sc₂₁ oxide", "family": "silicate, aluminate and oxynitride glasses", "design": {"Al": 0, "Mg": 0, "Sr": 0, "La": 0, "Y": 0, "Sc": 21, "Ta": 28, "Ti": 0, "nitrogen": 0}, "nominal_atomic_percent": {"Si": 16.8, "Ta": 9.23, "Sc": 6.92, "O": 67.05}, "method": "One small cell of this glass, which a learned potential quenched from the melt. r²SCAN in the DFT code relaxed the atoms without spin, in a cell whose volume the potential had set, and HSE06 was run on the result. A gap lies between a cell's highest filled and lowest empty levels at Γ, so tail and defect states count. The formation energy is from the elements' crystals and O₂ and N₂ molecules, with no correction. The quench is many orders of magnitude faster than any real melt's, and the glass has no hydrogen or pores, so a deposited film may be denser or lighter. This composition may crystallise or unmix when it is really melted.", "check_against_measurements": "None of these values has been checked against measurements.", "atoms_in_the_cell": {"O": 55, "Sc": 6, "Si": 13, "Ta": 8}, "shows_crystalline_order": false, "formation_energy_ev_per_atom": -3.079, "r2scan_gap_ev": 3.767, "hse06_gap_ev": 4.829, "relaxation": {"converged": true, "steps": 8, "energy_change_ev": -0.237, "largest_force_left_ev_per_angstrom": 0.055}, "structure_from_the_learned_potential": {"cubic_cell_side_angstrom": 10.615, "positions_angstrom": {"O": [[3.794, 10.482, 3.858], [3.373, 6.011, 8.988], [10.307, 6.075, 6.129], [7.314, 5.378, 2.025], [0.363, 4.844, 10.599], [3.828, 7.948, 5.623], [9.297, 2.948, 9.881], [1.259, 1.355, 7.442], [6.315, 1.681, 9.916], [0.49, 0.288, 1.879], [5.381, 5.835, 4.067], [4.694, 4.656, 0.845], [8.207, 7.017, 3.962], [3.333, 0.708, 9.244], [3.36, 7.536, 2.619], [9.293, 8.702, 9.17], [8.659, 1.724, 2.136], [10.408, 8.322, 4.242], [0.996, 2.056, 10.331], [3.727, 8.512, 8.209], [3.502, 3.426, 8.503], [9.204, 4.709, 4.021], [5.138, 1.772, 5.003], [2.502, 1.73, 5.207], [6.96, 3.264, 3.783], [4.347, 3.346, 3.049], [2.846, 8.006, 10.601], [7.597, 3.311, 7.945], [5.629, 1.141, 2.473], [0.014, 3.274, 2.103], [8.707, 10.315, 4.374], [1.476, 5.718, 4.439], [0.086, 5.998, 2.265], [6.123, 9.219, 3.245], [5.956, 9.043, 6.892], [7.016, 9.427, 9.574], [8.981, 0.46, 10.314], [9.309, 8.936, 6.576], [3.885, 10.497, 6.481], [0.112, 2.691, 5.361], [0.753, 3.804, 8.191], [3.518, 2.355, 0.732], [5.397, 5.094, 7.638], [4.284, 9.78, 1.398], [2.959, 5.028, 6.494], [2.29, 4.523, 1.831], [9.303, 5.322, 8.581], [7.45, 5.114, 5.912], [8.485, 8.874, 1.202], [1.238, 7.479, 8.477], [6.912, 5.535, 9.757], [5.307, 7.523, 0.797], [0.505, 10.595, 5.411], [7.761, 7.161, 7.677], [7.971, 0.459, 7.687]], "Sc": [[3.472, 6.547, 4.35], [10.02, 7.212, 7.858], [4.63, 0.882, 0.09], [8.045, 8.905, 3.118], [9.213, 2.751, 3.713], [1.036, 4.557, 6.182]], "Si": [[4.307, 8.944, 6.768], [1.034, 1.427, 5.838], [3.803, 4.911, 7.869], [3.827, 0.808, 5.181], [3.837, 8.14, 1.234], [9.893, 9.585, 5.171], [0.691, 4.673, 1.557], [2.735, 7.519, 9.036], [3.637, 3.67, 1.616], [10.239, 4.201, 9.31], [5.003, 10.249, 2.842], [8.49, 9.473, 10.353], [5.578, 2.417, 3.567]], "Ta": [[7.279, 5.228, 7.789], [10.297, 6.372, 4.131], [7.616, 9.109, 7.745], [10.203, 1.516, 1.043], [6.1, 5.832, 0.725], [2.183, 2.1, 8.916], [7.887, 1.804, 9.016], [7.16, 5.359, 4.055]]}}, "structure_relaxed_by_dft": {"cubic_cell_side_angstrom": 10.615, "positions_angstrom": {"O": [[3.766, 10.496, 3.866], [3.43, 6.063, 9.031], [10.342, 6.073, 6.128], [7.245, 5.471, 2.015], [0.315, 4.832, 10.583], [3.836, 7.954, 5.681], [9.298, 2.93, 9.783], [1.266, 1.37, 7.474], [6.345, 1.665, 9.94], [0.447, 0.201, 1.781], [5.395, 5.859, 4.114], [4.689, 4.648, 0.78], [8.229, 7.03, 3.961], [3.381, 0.708, 9.228], [3.377, 7.544, 2.646], [9.266, 8.696, 9.158], [8.731, 1.633, 2.254], [10.533, 8.262, 4.318], [1.024, 2.04, 10.347], [3.705, 8.563, 8.25], [3.475, 3.473, 8.542], [9.209, 4.722, 4.029], [5.117, 1.802, 4.976], [2.492, 1.738, 5.232], [6.942, 3.297, 3.744], [4.343, 3.369, 3.004], [2.789, 8.041, 0.018], [7.513, 3.299, 7.926], [5.616, 1.151, 2.472], [0.014, 3.246, 2.096], [8.72, 10.177, 4.397], [1.516, 5.669, 4.44], [0.124, 5.963, 2.287], [6.08, 9.234, 3.269], [5.953, 9.076, 6.933], [6.999, 9.439, 9.547], [8.95, 0.443, 10.324], [9.361, 8.883, 6.609], [3.894, 10.521, 6.485], [0.108, 2.669, 5.373], [0.773, 3.843, 8.181], [3.551, 2.332, 0.682], [5.389, 5.111, 7.627], [4.268, 9.806, 1.395], [2.978, 5.107, 6.529], [2.286, 4.485, 1.736], [9.273, 5.31, 8.55], [7.434, 5.143, 5.909], [8.409, 8.854, 1.19], [1.254, 7.433, 8.477], [6.902, 5.583, 9.724], [5.264, 7.538, 0.774], [0.504, 10.579, 5.439], [7.729, 7.159, 7.665], [8.027, 0.454, 7.671]], "Sc": [[3.478, 6.561, 4.406], [10.044, 7.206, 7.872], [4.658, 0.868, 0.051], [7.98, 8.885, 3.107], [9.275, 2.776, 3.707], [1.08, 4.571, 6.194]], "Si": [[4.304, 8.974, 6.808], [1.026, 1.416, 5.868], [3.8, 4.946, 7.912], [3.822, 0.826, 5.178], [3.815, 8.162, 1.254], [9.931, 9.515, 5.199], [0.679, 4.641, 1.531], [2.737, 7.541, 9.071], [3.651, 3.658, 1.557], [10.235, 4.201, 9.268], [4.979, 10.269, 2.838], [8.463, 9.45, 10.351], [5.57, 2.442, 3.544]], "Ta": [[7.272, 5.235, 7.774], [10.34, 6.354, 4.138], [7.638, 9.105, 7.738], [10.166, 1.465, 1.021], [6.066, 5.857, 0.678], [2.203, 2.103, 8.944], [7.88, 1.801, 8.974], [7.164, 5.386, 4.042]]}}, "run_times": ["a learned potential's quench at 7 K/ps in LAMMPS, 4 melts to a run, 4 runs (397 to 398 atoms): 2,697 to 3,364 s each on 4 vCPUs (AMD EPYC, Intel Xeon).", "a learned potential's quench of 6 small cells in LAMMPS (79 atoms): 188 s on 4 vCPUs (AMD EPYC).", "r²SCAN relaxation, 6 runs (79 to 82 atoms): 34 to 76 s each on 16 vCPUs (AMD EPYC, Intel Xeon).", "r²SCAN single point, 6 runs (79 to 82 atoms): 5 to 16 s each on 16 vCPUs (AMD EPYC, Intel Xeon).", "HSE06 single point, 6 runs (79 to 82 atoms): 19 to 26 s each on 16 vCPUs (AMD EPYC, Intel Xeon)."]}